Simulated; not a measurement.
{"formula": "Ba2Ni7P4", "space_group": "Pmn2_1", "property": "orbital make-up of the electronic states", "method": {"name": "r²SCAN, with Löwdin's projections of the states", "program": "our DFT code", "known_error": "In our tests on 61 crystals, our DFT code and VASP agreed within 0.05 eV on a centre and 1 point on a share nine times in ten, but another choice of orbitals often changes a share by 10 to 60% of itself, and typically moves a centre by 0.1 eV, or by 0.3 for an early metal's d and 0.7 for a metal's p."}, "notes": ["Our DFT code projects the states on free atoms' orbitals, made orthogonal by Löwdin's method, and our own script averages over energy, so counts and shares are approximate.", "A shell's centre is the mean energy of the middle 80% of its filled states, over all its element's atoms, and its marks are the means around their 10% and 90% points. Its count includes its share of the bonds, so a formally empty shell has one too.", "Energies are from the Fermi level, and states are counted down to −12 eV, or −17 for Ba 5p and P 3p. A shell may have gaps between its marks, so its centre is a mean and needn't be a level. Weight in a distant band can pull a mark far out, and the centre too.", "Densities of states are of both spins, and are converged to about 5%, except beside narrow peaks and in dips. Those at the Fermi level are averaged over about 0.1 eV, so beside a steep edge they take in its tail.", "The rest of the states lies in shells that aren't named, such as most elements' outer s, or in no orbital, as between the atoms. Most metals' empty p shells aren't projected on, so their neighbours' counts and shares take in part of that weight.", "The empty d shell of Ba is projected on for the shares, and not for the counts.", "The d shell of Ba is wide enough to take in part of the neighbours' states, so its weight at the Fermi level can be too high.", "These states are calculated without spin–orbit coupling, which would split Ba 5p."], "values": {"filled_shells": {"Ba 5p": {"electrons_per_atom": 6.0, "centre_eV": -13.51, "lower_mark_eV": -14.3, "upper_mark_eV": -11.6}, "Ni 3d": {"electrons_per_atom": 8.9, "centre_eV": -2.18, "lower_mark_eV": -4.2, "upper_mark_eV": -0.9}, "P 3p": {"electrons_per_atom": 4.1, "centre_eV": -4.62, "lower_mark_eV": -6.7, "upper_mark_eV": -1.3}}, "states_at_the_fermi_level_per_eV_per_atom": 0.65, "mean_states_per_eV_per_atom_in_ranges_from_the_fermi_level": {"−1.5 to 0 eV": 1.03, "−0.3 to 0 eV": 0.6, "0 to 0.3 eV": 0.52, "0 to 1.5 eV": 0.42}, "shares_at_the_fermi_level_percent": {"Ni 3d": 61, "P 3p": 20, "Ba 5d": 10, "the rest": 9}, "states_at_the_fermi_level_per_eV_per_atom_of_its_element": {"Ba 5d": 0.4, "Ni 3d": 0.74, "P 3p": 0.43}}, "structure": {"cell": {"a": 3.724, "b": 9.411, "c": 11.57}, "sites": [["Ba", "2a", 0, 0.0833, 0], ["Ba", "2a", 0, 0.395, 0.1756], ["Ni", "2a", 0, 0.1021, 0.6917], ["Ni", "2a", 0, 0.1798, 0.4119], ["Ni", "2a", 0, 0.4183, 0.4889], ["Ni", "2a", 0, 0.4317, 0.8649], ["Ni", "2a", 0, 0.7455, 0.0738], ["Ni", "2a", 0, 0.7504, 0.2829], ["Ni", "2a", 0, 0.8715, 0.7828], ["P", "2a", 0, 0.0011, 0.2755], ["P", "2a", 0, 0.3303, 0.6762], ["P", "2a", 0, 0.6471, 0.4519], ["P", "2a", 0, 0.6792, 0.8946]], "relaxed_in": "r²SCAN", "starting_structure": "a guess, made by putting other elements into another crystal's structure, and relaxing or resizing it with learned potentials"}, "ground_state": {"method": "r²SCAN", "program": "our DFT code", "energy_above_hull_meV_per_atom": 64, "magnetic_order": "none"}, "notes_on_the_results": {"notes": ["Within 1.5 eV of the Fermi level the density of states, per eV and atom and averaged over about 0.1 eV, is highest (2.33) at the lower end of that range. Within 1.5 eV of the Fermi level it is lowest (0.24) at +1.20 eV."]}, "run_times": {"this_property": ["Our DFT code, r²SCAN single point with density of states, 2 runs (26 atoms, 120 k-points, 756-point k-mesh for the density of states): 2.6 to 8.2 min each on 16 vCPUs.", "Of these, the runs added for the analysis of the shells (methods run: r²SCAN) used 2.2 vCPU-hours.", "Of these, the runs added for the analysis of the Fermi level (methods run: r²SCAN) used 42 vCPU-minutes.", "A calculation may also rest on runs that weren't added for it."]}}